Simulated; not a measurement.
{"material": "P6₃/mmc TlInS₂(0001) on P6₃/mmc MoS₂(0001)", "family": "junctions of semiconductors and insulators", "design": {"substrate": "MoS2", "film": "TlInS2", "fit": 1}, "method": "One abrupt interface between two stoichiometric slabs in vacuum, at 0 K, with the film strained to the substrate. Indices are on the axes of each space group's standard setting. Each crystal was relaxed beforehand in r²SCAN+rVV10 in VASP. The learned potential PET-MAD ranked its faces and endings, and with D3 chose the arrangement, and but for magnetic metals and some other magnets set the film's thinning and inner displacements and each slab's far face, which DFT holds as they are. r²SCAN+rVV10 in our DFT code (PAW, 480 eV, dipole correction) relaxed up to 6 Å on each side of the interface, and the same atoms of each slab alone, for up to three pairs of endings. The values are those of the pair with the highest work of separation less the cost of its two cuts, which is the potential's less what the bare slabs gain in DFT. Band edges are those of the unstrained bulk crystals in HSE06, plus any spin–orbit shift from r²SCAN in VASP, lined up by the atoms' potentials in each slab's middle, and followed to the interface along any field there.", "check_against_measurements": {"summary": "The valence offsets were compared with published measurements on 103 pairs, whatever face was measured, and the conduction offsets on 40, many of them derived from measured gaps. They were 0.91 and 0.93 eV off (root mean square). Half of the valence offsets were within 0.38 eV, but 19 missed by over 1 eV, and the worst by 3.9 eV. Sorted afterwards, those with a face that is said to be made neutral by a partly filled plane, or with a warning of a field, did no better than predicting no change, and those with a gap of over 6 eV were about 1.2 eV off. The work and the dipole are unchecked. About a fifth of the library was added after this comparison: most of its magnets, ordered alloys and semimetals, every crystal of over 24 atoms, and those with Pr, Nd or a noble gas.", "properties": {"valence offset": {"bar": "missed, with a mean error in a change of 0.92 eV, against a bar of 0.35 and 1.76 for predicting no change", "least_change_taken_as_resolved": "0.95 eV"}, "conduction offset": {"bar": "missed, with a mean error in a change of 0.70 eV, against a bar of 0.35 and 1.42 for predicting no change", "least_change_taken_as_resolved": "0.95 eV"}}}, "warnings": ["Spin–orbit coupling may close or invert TlInS₂'s gap, which these edges don't allow for, so they may be out by a few tenths of an eV.", "Nothing tests how far the two crystals would react in time, or whether this interface could be grown. Other faces, endings or oxygen contents can give very different values."], "caution": "Some of these results are doubtful; see the notes after them.", "substrate": {"formula": "MoS2", "space_group": "P6_3/mmc", "lattice_lengths_A": [3.175, 3.175, 12.402], "face": "(0001)", "cells_in_the_ending": 1, "outer_planes_before_relaxing": "S, Mo at 1.6 Å", "on_the_relaxed_bare_face": "each element's outermost atom lies at a depth of 0.0 Å for S and 1.6 Å for Mo", "hse06_gap_eV": 1.45, "r2scan_rvv10_gap_without_spin_orbit_coupling_eV": 1.01, "spin_orbit_coupling_included": true, "bare_ionisation_energy_eV": 5.73, "bare_electron_affinity_eV": 4.29}, "film": {"formula": "TlInS2", "space_group": "P6_3/mmc", "lattice_lengths_A": [3.842, 3.842, 14.867], "face": "(0001)", "cells_in_the_ending": 2, "outer_planes_before_relaxing": "Tl, S₂ at 2.3 Å", "on_the_relaxed_bare_face": "each element's outermost atom lies at a depth of 0.0 Å for Tl, 1.9 Å for S and 3.4 Å for In", "note": "The lattice lengths are the unstrained crystal's, and the bare levels the strained film's.", "hse06_gap_eV": 0.78, "r2scan_rvv10_gap_without_spin_orbit_coupling_eV": 0.55, "spin_orbit_coupling_included": true, "bare_ionisation_energy_eV": 4.24, "bare_electron_affinity_eV": 3.46}, "fit": "6 cells of TlInS₂(0001) on 8 of MoS₂(0001), with [01-10] along [11-20], in 69.8 Å² and 168 atoms; the film is strained by −4.6% and −4.6% in the plane and +3.5% along its normal", "values": {"valence_offset_eV": 1.26, "conduction_offset_eV": 0.6, "work_of_separation_J_per_m2": 0.22, "shortest_distance_across_A": 3.44, "interface_dipole_eV": -0.23, "alignment": "staggered (type II), with the lower conduction edge in MoS₂ and the higher valence edge in TlInS₂"}, "standard_errors": {"valence_offset_eV": 0.2, "conduction_offset_eV": 0.2, "interface_dipole_eV": 0.2}, "definitions": {"valence_offset_eV": "The film's valence edge less the substrate's.", "conduction_offset_eV": "The film's conduction edge less the substrate's.", "work_of_separation_J_per_m2": "The energy to part the interface into two relaxed slabs, with the film still strained.", "shortest_distance_across_A": "The shortest distance between an atom of the substrate and one of the film.", "interface_dipole_eV": "How far joining raises the film's levels against the substrate's, from where a common vacuum level puts them.", "standard_errors": "Rough allowances for tied endings, a field in a slab, charge in r²SCAN's bands or a semimetal's gap on the k-mesh. They aren't statistical, and leave out the method's own error."}, "search": ["the learned potential PET-MAD, with D3's dispersion, relaxed 32 placings, and has a work of separation of 0.25 J/m² for this one", "MoS₂ ends, before relaxing and in one cell of its face, in S, Mo at 1.6 Å", "TlInS₂(0001) is made neutral by a partly filled outer plane, and ends, before relaxing and in 2 cells of its face, in Tl, S₂ at 2.3 Å"], "other_endings": [], "bonding": "shortest distance across 3.44 Å (Tl–S, the film's atom first); contacts within 1.17 times their covalent radii and 0.7 Å of both atoms' shortest: none", "structure": {"cell_A": [[6.35, 0.0, 0.0], [0.0, 10.998, 0.0], [0.0, 0.0, 60.48]], "symbols": "S Mo S S Mo S S Mo S S Mo S S Mo S S Mo S S Mo S S Mo S S Mo S S Mo S S Mo S S Mo S S Mo S S Mo S S Mo S S Mo S S Mo S S Mo S S Mo S S Mo S S Mo S S Mo S S Mo S S Mo S S Mo S S Mo S S Mo S S Mo S S Mo S S Mo S S Mo S S Mo S Tl S S In In S S Tl Tl S S In In S S Tl Tl S S In In S S Tl Tl S S In In S S Tl Tl S S In In S S Tl Tl S S In In S S Tl Tl S S In In S S Tl Tl S S In In S S Tl Tl S S In In S S Tl", "substrate_atoms": 96, "positions_from_the_learned_potential_A": [[1.59, 0.92, 6.61], [6.35, 1.83, 8.17], [1.59, 0.92, 9.73], [-0.0, 1.83, 12.78], [1.59, 0.92, 14.33], [-0.0, 1.83, 15.89], [1.59, 0.92, 18.98], [-0.0, 1.83, 20.53], [1.59, 0.92, 22.09], [0.01, 1.84, 25.11], [1.6, 0.91, 26.66], [0.02, 1.83, 28.21], [4.76, 0.92, 6.61], [3.17, 1.83, 8.17], [4.76, 0.92, 9.73], [3.17, 1.83, 12.78], [4.76, 0.92, 14.33], [3.17, 1.83, 15.89], [4.76, 0.92, 18.98], [3.17, 1.83, 20.53], [4.76, 0.92, 22.09], [3.19, 1.84, 25.11], [4.77, 0.92, 26.66], [3.18, 1.83, 28.22], [3.17, 3.67, 6.61], [1.59, 4.58, 8.17], [3.17, 3.67, 9.73], [1.59, 4.58, 12.78], [3.17, 3.67, 14.33], [1.59, 4.58, 15.89], [3.17, 3.67, 18.98], [1.59, 4.58, 20.53], [3.17, 3.67, 22.09], [1.6, 4.59, 25.12], [3.18, 3.66, 26.67], [1.6, 4.58, 28.23], [1.59, 6.42, 6.61], [6.35, 7.33, 8.17], [1.59, 6.42, 9.73], [-0.0, 7.33, 12.78], [1.59, 6.42, 14.33], [-0.0, 7.33, 15.89], [1.59, 6.42, 18.98], [-0.0, 7.33, 20.53], [1.59, 6.42, 22.09], [0.01, 7.33, 25.12], [1.6, 6.42, 26.68], [0.01, 7.34, 28.23], [6.35, 3.67, 6.61], [4.76, 4.58, 8.17], [6.35, 3.67, 9.73], [4.76, 4.58, 12.78], [6.35, 3.67, 14.33], [4.76, 4.58, 15.89], [6.35, 3.67, 18.98], [4.76, 4.58, 20.53], [6.35, 3.67, 22.09], [4.77, 4.59, 25.12], [0.01, 3.67, 26.67], [4.77, 4.57, 28.22], [4.76, 6.42, 6.61], [3.17, 7.33, 8.17], [4.76, 6.42, 9.73], [3.17, 7.33, 12.78], [4.76, 6.42, 14.33], [3.17, 7.33, 15.89], [4.76, 6.42, 18.98], [3.17, 7.33, 20.53], [4.76, 6.42, 22.09], [3.18, 7.33, 25.13], [4.77, 6.42, 26.68], [3.19, 7.34, 28.24], [3.17, 9.17, 6.61], [1.59, 10.08, 8.17], [3.17, 9.17, 9.73], [1.59, 10.08, 12.78], [3.17, 9.16, 14.33], [1.59, 10.08, 15.89], [3.17, 9.16, 18.98], [1.59, 10.08, 20.53], [3.17, 9.16, 22.09], [1.6, 10.08, 25.12], [3.18, 9.16, 26.68], [1.6, 10.09, 28.23], [6.35, 9.17, 6.61], [4.76, 10.08, 8.17], [6.35, 9.17, 9.73], [4.76, 10.08, 12.78], [-0.0, 9.16, 14.33], [4.76, 10.08, 15.89], [-0.0, 9.16, 18.98], [4.76, 10.08, 20.53], [-0.0, 9.16, 22.09], [4.77, 10.08, 25.11], [0.01, 9.17, 26.67], [4.77, 10.09, 28.22], [4.42, 0.18, 53.87], [2.34, 3.84, 51.87], [5.53, 2.01, 51.9], [0.25, 0.18, 50.36], [3.39, 2.01, 50.4], [1.28, 2.01, 48.87], [4.48, 0.18, 48.89], [2.35, 3.85, 46.54], [5.52, 2.01, 46.54], [1.29, 2.02, 44.21], [4.47, 0.18, 44.21], [0.24, 0.18, 42.7], [3.41, 2.01, 42.7], [2.35, 3.85, 41.2], [5.53, 2.01, 41.2], [1.29, 2.02, 38.85], [4.47, 0.18, 38.85], [2.35, 3.84, 36.59], [5.51, 2.01, 36.56], [0.25, 0.19, 35.03], [3.39, 2.01, 35.06], [1.3, 2.02, 33.56], [4.46, 0.17, 33.57], [5.44, 2.01, 31.55], [4.42, 3.84, 53.87], [2.34, 7.51, 51.87], [5.53, 5.68, 51.9], [0.25, 3.84, 50.36], [3.39, 5.68, 50.4], [1.28, 5.68, 48.87], [4.48, 3.84, 48.89], [2.35, 7.51, 46.54], [5.52, 5.68, 46.54], [1.29, 5.68, 44.21], [4.47, 3.85, 44.21], [0.24, 3.85, 42.7], [3.41, 5.68, 42.7], [2.35, 7.51, 41.2], [5.53, 5.68, 41.2], [1.29, 5.68, 38.85], [4.47, 3.85, 38.85], [2.36, 7.51, 36.6], [5.52, 5.67, 36.58], [0.25, 3.84, 35.03], [3.4, 5.68, 35.09], [1.31, 5.69, 33.59], [4.45, 3.86, 33.57], [5.59, 5.69, 31.54], [4.42, 7.51, 53.87], [2.34, 0.18, 51.87], [5.53, 9.34, 51.9], [0.25, 7.51, 50.36], [3.39, 9.34, 50.4], [1.28, 9.34, 48.87], [4.48, 7.51, 48.89], [2.35, 0.18, 46.54], [5.52, 9.35, 46.54], [1.29, 9.35, 44.21], [4.47, 7.51, 44.21], [0.24, 7.51, 42.7], [3.41, 9.35, 42.7], [2.35, 0.18, 41.2], [5.53, 9.34, 41.2], [1.29, 9.35, 38.85], [4.47, 7.51, 38.85], [2.35, 0.19, 36.59], [5.52, 9.35, 36.58], [0.25, 7.51, 35.05], [3.4, 9.34, 35.09], [1.31, 9.35, 33.6], [4.46, 7.51, 33.58], [5.6, 9.32, 31.55]], "relaxed_positions_A": [[1.59, 0.92, 6.61], [6.35, 1.83, 8.17], [1.59, 0.92, 9.73], [0.0, 1.83, 12.78], [1.59, 0.92, 14.33], [0.0, 1.83, 15.89], [1.59, 0.92, 18.98], [0.0, 1.83, 20.53], [1.59, 0.92, 22.09], [0.01, 1.84, 25.16], [1.6, 0.92, 26.71], [0.02, 1.83, 28.26], [4.76, 0.92, 6.61], [3.17, 1.83, 8.17], [4.76, 0.92, 9.73], [3.17, 1.83, 12.78], [4.76, 0.92, 14.33], [3.17, 1.83, 15.89], [4.76, 0.92, 18.98], [3.17, 1.83, 20.53], [4.76, 0.92, 22.09], [3.19, 1.84, 25.16], [4.77, 0.92, 26.72], [3.19, 1.83, 28.28], [3.17, 3.67, 6.61], [1.59, 4.58, 8.17], [3.17, 3.67, 9.73], [1.59, 4.58, 12.78], [3.17, 3.67, 14.33], [1.59, 4.58, 15.89], [3.17, 3.67, 18.98], [1.59, 4.58, 20.53], [3.17, 3.67, 22.09], [1.6, 4.59, 25.18], [3.18, 3.67, 26.72], [1.6, 4.58, 28.29], [1.59, 6.42, 6.61], [6.35, 7.33, 8.17], [1.59, 6.42, 9.73], [0.0, 7.33, 12.78], [1.59, 6.42, 14.33], [0.0, 7.33, 15.89], [1.59, 6.42, 18.98], [0.0, 7.33, 20.53], [1.59, 6.42, 22.09], [0.01, 7.33, 25.19], [1.6, 6.42, 26.74], [0.01, 7.34, 28.3], [6.35, 3.67, 6.61], [4.76, 4.58, 8.17], [6.35, 3.67, 9.73], [4.76, 4.58, 12.78], [6.35, 3.67, 14.33], [4.76, 4.58, 15.89], [6.35, 3.67, 18.98], [4.76, 4.58, 20.53], [6.35, 3.67, 22.09], [4.77, 4.59, 25.18], [0.01, 3.67, 26.73], [4.77, 4.57, 28.28], [4.76, 6.42, 6.61], [3.17, 7.33, 8.17], [4.76, 6.42, 9.73], [3.17, 7.33, 12.78], [4.76, 6.42, 14.33], [3.17, 7.33, 15.89], [4.76, 6.42, 18.98], [3.17, 7.33, 20.53], [4.76, 6.42, 22.09], [3.19, 7.33, 25.18], [4.77, 6.42, 26.74], [3.19, 7.34, 28.3], [3.17, 9.17, 6.61], [1.59, 10.08, 8.17], [3.17, 9.17, 9.73], [1.59, 10.08, 12.78], [3.17, 9.16, 14.33], [1.59, 10.08, 15.89], [3.17, 9.16, 18.98], [1.59, 10.08, 20.53], [3.17, 9.16, 22.09], [1.6, 10.08, 25.17], [3.18, 9.17, 26.73], [1.6, 10.09, 28.29], [6.35, 9.17, 6.61], [4.76, 10.08, 8.17], [6.35, 9.17, 9.73], [4.76, 10.08, 12.78], [0.0, 9.16, 14.33], [4.76, 10.08, 15.89], [0.0, 9.16, 18.98], [4.76, 10.08, 20.53], [0.0, 9.16, 22.09], [4.77, 10.08, 25.17], [0.01, 9.17, 26.73], [4.77, 10.1, 28.28], [4.41, 0.17, 53.88], [2.33, 3.84, 51.89], [5.52, 2.01, 51.92], [0.24, 0.18, 50.38], [3.38, 2.01, 50.42], [1.27, 2.01, 48.89], [4.47, 0.18, 48.91], [2.34, 3.85, 46.56], [5.52, 2.01, 46.56], [1.28, 2.01, 44.22], [4.46, 0.18, 44.22], [0.23, 0.18, 42.72], [3.4, 2.01, 42.72], [2.34, 3.84, 41.21], [5.52, 2.01, 41.21], [1.29, 2.01, 38.87], [4.46, 0.18, 38.87], [2.35, 3.84, 36.55], [5.51, 2.01, 36.52], [0.25, 0.18, 35.0], [3.39, 2.01, 35.05], [1.3, 2.01, 33.51], [4.45, 0.16, 33.51], [5.48, 2.02, 31.58], [4.41, 3.84, 53.88], [2.33, 7.51, 51.89], [5.52, 5.67, 51.92], [0.24, 3.84, 50.38], [3.38, 5.67, 50.42], [1.27, 5.68, 48.89], [4.47, 3.84, 48.91], [2.34, 7.51, 46.56], [5.52, 5.68, 46.56], [1.28, 5.68, 44.22], [4.46, 3.85, 44.22], [0.23, 3.85, 42.72], [3.4, 5.68, 42.72], [2.34, 7.51, 41.21], [5.52, 5.68, 41.21], [1.29, 5.68, 38.87], [4.46, 3.85, 38.87], [2.35, 7.51, 36.56], [5.52, 5.68, 36.53], [0.24, 3.84, 35.0], [3.39, 5.68, 35.07], [1.31, 5.68, 33.54], [4.44, 3.86, 33.51], [5.59, 5.7, 31.56], [4.41, 7.51, 53.88], [2.33, 0.17, 51.89], [5.52, 9.34, 51.92], [0.24, 7.51, 50.38], [3.38, 9.34, 50.42], [1.27, 9.34, 48.89], [4.47, 7.51, 48.91], [2.34, 0.18, 46.56], [5.52, 9.35, 46.56], [1.28, 9.35, 44.22], [4.46, 7.51, 44.22], [0.23, 7.51, 42.72], [3.4, 9.34, 42.72], [2.34, 0.18, 41.21], [5.52, 9.34, 41.21], [1.29, 9.35, 38.87], [4.46, 7.51, 38.87], [2.35, 0.19, 36.55], [5.52, 9.35, 36.53], [0.24, 7.51, 35.01], [3.4, 9.34, 35.08], [1.32, 9.34, 33.55], [4.45, 7.51, 33.52], [5.62, 9.32, 31.57]], "largest_force_eV_per_A": 0.024}, "notes_on_the_results": {"warnings": ["In the slab of TlInS₂, the elements' potentials have shifted from the bulk's by amounts that differ by 0.27 eV, and their mean places its edges.", "TlInS₂'s bare levels, and so the dipole, are those of its partly filled plane, and may be far from a real surface's. So may the line-up, where the crystals hardly bond.", "In r²SCAN's narrower gaps the two crystals' bands overlap, so charge that passes between them may make the offsets too small."]}, "run_times": ["structure search with the learned potential PET-MAD and D3 (168 atoms): 181 s on 16 vCPUs (AMD EPYC).", "r²SCAN+rVV10 potentials and edges of a bulk crystal in our DFT code, 2 runs (6 to 8 atoms): 5 s each on 16 vCPUs (AMD EPYC, Intel Xeon).", "HSE06 band edges of a bulk crystal in our DFT code, 2 runs (6 to 8 atoms): 6 to 12 s each on 16 vCPUs (AMD EPYC).", "r²SCAN+rVV10 relaxation of a slab in our DFT code, 3 runs (72 to 168 atoms): 62 to 991 s each on 16 vCPUs (Intel Xeon).", "r²SCAN+rVV10 single point of a slab in our DFT code, 3 runs (72 to 168 atoms): 44 to 347 s each on 16 vCPUs (Intel Xeon)."]}